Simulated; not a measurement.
{"formula": "Zr4Pd3Pt", "space_group": "Pm", "property": "plasma frequency and Fermi velocity", "method": {"name": "r²SCAN", "program": "The DFT code and BoltzTraP2 26.3.1", "known_error": "In our tests on 28 metals, its plasma frequencies missed the measured ones by 13% in the median and were mostly too high, most of all in the magnets Fe and FeSn, at 1.7 and 2.6 times the measured."}, "notes": ["BoltzTraP2 interpolated the bands from 7424 irreducible k-points. The sums over the Fermi surface are at 300 K, without spin–orbit coupling. The plasma frequency is Drude's, unscreened. All electrons are taken to have one mean free path λ, which isn't calculated. Correlations that make electrons heavier are left out."], "structure": {"cell": {"a": 5.418, "b": 4.41, "c": 6.372, "beta": 90.04}, "sites": [["Zr", "1a", 0, 0, 0], ["Zr", "1a", 0.2038, 0, 0.495], ["Zr", "1b", 0.4921, 0.5, 0.8538], ["Zr", "1b", 0.7087, 0.5, 0.3535], ["Pd", "1a", 0.5141, 0, 0.1289], ["Pd", "1a", 0.6928, 0, 0.634], ["Pd", "1b", 0.0029, 0.5, 0.723], ["Pt", "1b", 0.1959, 0.5, 0.2209]], "relaxed_in": "r²SCAN", "starting_structure": "a guess, made by putting other elements into another crystal's structure, and relaxing or resizing it with learned potentials"}, "values": {"plasma_frequency_eV": 2.92, "rms_fermi_velocity_1e5_m_per_s": 2.97, "resistivity_times_mean_free_path_1e-16_ohm_m2": 18.5, "lowest_plasma_frequency_eV": 2.61, "highest_plasma_frequency_eV": 3.26, "resistivity_times_mean_free_path_along_best_axis_1e-16_ohm_m2": 15.2, "resistivity_times_mean_free_path_along_worst_axis_1e-16_ohm_m2": 23.8}, "ground_state": {"method": "r²SCAN", "program": "dft", "energy_above_hull_meV_per_atom": 6, "magnetic_order": "none"}, "notes_on_the_results": {"notes": ["The plasma frequency is 3.26 eV at 11° from a, 2.84 at 11° from the normal to the ab plane and 2.61 along b, with a root mean square of 2.92. On their own k-mesh, these sums have 0.70 states per eV and atom at the Fermi level.", "The resistivity times λ is 15.2 × 10⁻¹⁶ Ω m² at 9° from a, 18.5 at 9° from the normal to the ab plane and 23.8 along b, with a harmonic mean of 18.5."]}, "run_times": {"this_property": ["r²SCAN single point with band energies, 15 runs (8 atoms, 288 k-points): from 21 s (bands at 372 k-points) to 57 s (bands at 1,315 k-points) on 16 vCPUs (AMD EPYC), summing to 9.6 min.", "BoltzTraP2, band interpolation and Boltzmann transport, 4 runs (8 atoms): from 3 s (5 bands, 140 irreducible k-points) to 31 s (6 bands, 2,629 irreducible k-points) on 4 vCPUs (AMD EPYC), summing to 42 s.", "BoltzTraP2, band interpolation and Boltzmann transport (8 atoms, 6 bands, 7,424 irreducible k-points): 2.4 min on 32 vCPUs (Intel Xeon).", "Together these used 3.9 vCPU-hours."]}}